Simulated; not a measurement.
{"series": "The cleavage of wurtzite GaN on (1 0 -1 0), with guests on N sites, 1 in 4 cells", "what_changes": "the guest", "about": "These values are gathered from the members' own records, and the series may have further members that aren't given here. A pair of members is compared in the methods that have both. The methods disagree on it if two put it in opposite orders, each by more than any stated margin, and it's otherwise too close to tell if one is within that margin. Signs are counted likewise. A percentage is null where the mean size is within the margin. Agreement between methods doesn't show that they're right.", "quantities": [{"quantity": "the change in the relaxed work of separation, in eV for each guest", "methods_and_checks": ["The work of separation is the energy to part the crystal at a cut, per unit area, and so is the sum of the two new faces' energies. The rigid one moves the two sides apart with no atom relaxed, and the traction is its slope with the opening. The relaxed work's change for each guest is the guest's energy on the new face less that in the crystal, which is the segregation energy in Rice and Wang's theory of embrittlement. A negative one weakens the crystal. The number of guests is fixed, as in a fast fracture, and every cell is neutral. r²SCAN relaxed a member in VASP 6.6.1 (a patched build), and any other functional is a single point on its structures, strained to its own lattice but for HSE06 and r²SCAN+rVV10. Values of this sort haven't been checked against measurements."], "members": [{"member": "C", "r2SCAN": -0.8, "PBEsol": -0.43, "r2SCAN+rVV10": -0.8, "HSE06": -1.07}, {"member": "O", "note": "From either of two starts, a single point for PBEsol's value kept under half the moments of the state that it repeats, so it may be another magnetic state's.", "r2SCAN": -2.1, "PBEsol": -1.66, "r2SCAN+rVV10": -2.1, "HSE06": -2.26}, {"member": "Si", "r2SCAN": -3.6, "PBEsol": -3.3, "r2SCAN+rVV10": -3.63, "HSE06": -3.64}, {"member": "P", "r2SCAN": -2.18, "PBEsol": -2.01, "r2SCAN+rVV10": -2.18, "HSE06": -2.17}, {"member": "S", "note": "From either of two starts, a single point for PBEsol's value kept under half the moments of the state that it repeats, so it may be another magnetic state's.", "r2SCAN": -3.16, "PBEsol": -2.65, "r2SCAN+rVV10": -3.15, "HSE06": -3.31}, {"member": "As", "r2SCAN": -3.04, "PBEsol": -2.82, "r2SCAN+rVV10": -3.01, "HSE06": -3.04}, {"member": "Se", "note": "From either of two starts, a single point for PBEsol's value kept under half the moments of the state that it repeats, so it may be another magnetic state's.", "r2SCAN": -4.0, "PBEsol": -3.44, "r2SCAN+rVV10": -3.99, "HSE06": -4.14}, {"member": "Sb", "r2SCAN": -5.43, "PBEsol": -4.93, "r2SCAN+rVV10": -5.37, "HSE06": -5.36}, {"member": "Te", "r2SCAN": -6.03, "PBEsol": -5.27, "r2SCAN+rVV10": -5.99, "HSE06": -6.08}, {"member": "Bi", "r2SCAN": -6.52, "PBEsol": -5.97, "r2SCAN+rVV10": -6.43, "HSE06": -6.45}], "agreement": {"margin": 0.03, "all methods": {"on_each_member's_sign": {"agree": 10, "disagree": 0}, "on_each_pair's_order": {"agree": 43, "disagree": 2}}, "PBEsol against r2SCAN": {"on_each_member's_sign": {"agree": 10, "disagree": 0}, "on_each_pair's_order": {"agree": 44, "disagree": 1}, "mean_difference": 0.438, "mean_absolute_difference_as_percent_of_the_mean_size": 11.9, "mean_absolute_difference_in_changes_between_members_as_percent_of_their_mean_size": 9.6}, "r2SCAN+rVV10 against r2SCAN": {"on_each_member's_sign": {"agree": 10, "disagree": 0}, "on_each_pair's_order": {"agree": 45, "disagree": 0}, "mean_difference": 0.021, "mean_absolute_difference_as_percent_of_the_mean_size": 0.7, "mean_absolute_difference_in_changes_between_members_as_percent_of_their_mean_size": 1.8}, "HSE06 against r2SCAN": {"on_each_member's_sign": {"agree": 10, "disagree": 0}, "on_each_pair's_order": {"agree": 44, "disagree": 1}, "mean_difference": -0.066, "mean_absolute_difference_as_percent_of_the_mean_size": 2.6, "mean_absolute_difference_in_changes_between_members_as_percent_of_their_mean_size": 6.0}}}, {"quantity": "the change in the peak of the rigid traction, in per cent", "methods_and_checks": ["The work of separation is the energy to part the crystal at a cut, per unit area, and so is the sum of the two new faces' energies. The rigid one moves the two sides apart with no atom relaxed, and the traction is its slope with the opening. The relaxed work's change for each guest is the guest's energy on the new face less that in the crystal, which is the segregation energy in Rice and Wang's theory of embrittlement. A negative one weakens the crystal. The number of guests is fixed, as in a fast fracture, and every cell is neutral. r²SCAN relaxed a member in VASP 6.6.1 (a patched build), and any other functional is a single point on its structures, strained to its own lattice but for HSE06 and r²SCAN+rVV10. Values of this sort haven't been checked against measurements."], "members": [{"member": "C", "r2SCAN": -3.9, "PBEsol": -1.7, "r2SCAN+rVV10": -3.5}, {"member": "O", "note": "From either of two starts, a single point for PBEsol's value kept under half the moments of the state that it repeats, so it may be another magnetic state's.", "r2SCAN": -10.2, "PBEsol": -8.9, "r2SCAN+rVV10": -9.7}, {"member": "Si", "r2SCAN": -8.3, "PBEsol": -7.8, "r2SCAN+rVV10": -8.0}, {"member": "P", "r2SCAN": -5.0, "PBEsol": -4.2, "r2SCAN+rVV10": -5.4}, {"member": "S", "note": "From either of two starts, a single point for PBEsol's value kept under half the moments of the state that it repeats, so it may be another magnetic state's.", "r2SCAN": -12.3, "PBEsol": -11.3, "r2SCAN+rVV10": -11.8}, {"member": "As", "r2SCAN": -6.1, "PBEsol": -5.6, "r2SCAN+rVV10": -5.8}, {"member": "Se", "note": "From either of two starts, a single point for PBEsol's value kept under half the moments of the state that it repeats, so it may be another magnetic state's.", "r2SCAN": -13.6, "PBEsol": -12.8, "r2SCAN+rVV10": -13.1}, {"member": "Sb", "r2SCAN": -10.4, "PBEsol": -9.7, "r2SCAN+rVV10": -9.7}, {"member": "Te", "r2SCAN": -17.2, "PBEsol": -16.2, "r2SCAN+rVV10": -16.5}, {"member": "Bi", "r2SCAN": -12.3, "PBEsol": -11.9, "r2SCAN+rVV10": -11.8}], "agreement": {"margin": 1.0, "all methods": {"on_each_member's_sign": {"agree": 10, "disagree": 0}, "on_each_pair's_order": {"agree": 41, "disagree": 0, "too_close_to_tell": 4}}, "PBEsol against r2SCAN": {"on_each_member's_sign": {"agree": 10, "disagree": 0}, "on_each_pair's_order": {"agree": 42, "disagree": 0, "too_close_to_tell": 3}, "mean_difference": 0.92, "mean_absolute_difference_as_percent_of_the_mean_size": 9.3, "mean_absolute_difference_in_changes_between_members_as_percent_of_their_mean_size": 11.3}, "r2SCAN+rVV10 against r2SCAN": {"on_each_member's_sign": {"agree": 10, "disagree": 0}, "on_each_pair's_order": {"agree": 42, "disagree": 0, "too_close_to_tell": 3}, "mean_difference": 0.4, "mean_absolute_difference_as_percent_of_the_mean_size": 4.8, "mean_absolute_difference_in_changes_between_members_as_percent_of_their_mean_size": 6.3}}}]}